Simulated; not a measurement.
{"film": "amorphous In–Ga oxide (In:Ga = 3:1)", "defect": "one Cl in place of an O", "series": "Cl atoms in place of O in amorphous In–Ga oxide (In:Ga = 3:1), from site to site", "method": "Plane-wave PAW DFT in our DFT code, at the one k-point (¼, ¼, ¼) and at the film's own fixed lattice. r²SCAN found the structures, with the middle of a smooth cutoff at 330 eV in the searches and then at 540 eV. HSE06, DD-PBE0 and HISS are single points at those structures, at 510 eV. DD-PBE0 has 1/ε∞ = 0.255 of exact exchange, by the film's calculated ε∞, and HISS is a double range-separated hybrid. An even number of electrons was relaxed without spin, and then tested for a lower magnetic state in r²SCAN, but not in the hybrids. \"HSE06, relaxed\" is no single point, but has each structure converged again in HSE06. At each charge DFT relaxed starting structures about the site. Where a first round of those gave a form of the wanted sort, with an even number of electrons, a learned potential proposed more. The lowest form of that sort was taken, which needn't be the lowest in the cell. Where hops were searched, it then settled, step by step, into any lower minimum that it reaches with its charge kept, either over less than 0.2 eV or, if that minimum is no hop away, by a way no higher than its lowest hop. The film wasn't annealed about it. At +1 it's the ion Cl⁻ at the chosen O's site, or within 2.5 Å of it. At −1, r²SCAN searched for a form that traps two further electrons on metals, of which one lies within 4.2 Å of that site or of the ion. Where there is none, or the level (+1/−1) lies over the conduction edge, it's a shallow donor as far as this search shows, and any such trap is at most metastable. Its starts had the ion at or beside its site, so that form and level are for an ion that has had no time to diffuse away. Parting into a neutral vacancy and a distant ion is often lower, and is estimated apart, where both were calculated. That adds the vacancy's formation energy to that of the added ion that is its cell's lowest in r²SCAN, with no interaction or barrier. Charge 0 wasn't searched, since all three traps of one electron that we tested gave it to the band in a larger cell. A hop moves the defect by over 1.5 Å, or changes which anions are bonded to each other. It keeps its charge all the way, and in r²SCAN has a barrier back of at least 0.15 eV. Ways on which the charge leaves for a band weren't aimed at, and don't count. A move of under 2.5 Å counts only if the ion both loses a metal and gains one. Changing places with an O was hardly searched. A hop may only cross the void that it's in, and leaving that can take several times as much, so the lowest doesn't show how mobile it is. Its hops were aimed at places between the film's atoms. Most leave its own site vacant, though an O may move in. Those by way of a second vacancy, which may be far lower, weren't searched. A hop's barrier is r²SCAN's highest saddle over the start, with no zero-point energy or correction for images. Where it has several, those within 0.1 eV of that one were tested too, and some lower ones, as where its prefactor is large. Its rate adds the waiting time over any of them that lengthens the wait by a quarter or more in some method. An untested one may still be the slowest. A rate is along that one way, and counts no time in any minimum but the start. A hop's end may fall further. A single hop may be undone, so these aren't the activation energies of diffusion. Climbing-image nudged elastic bands (NEBs) ran towards the likeliest neighbouring minima. A saddle was sought at each hump, and any that converged was relaxed down both sides, until saddles, or NEBs with no hump, joined the two ends, or a few rounds had run. The lowest hops found are given, with each sort of end in turn. Rates are from harmonic transition-state theory with quantum modes and no thermal expansion, times Skodje and Truhlar's tunnelling factor for a parabolic barrier. A prefactor is one saddle's rate divided by exp(−barrier/kT), so it includes the zero-point energy, which the barrier leaves out. Every method's rate has r²SCAN's prefactor, in which any other mode within 15 cm⁻¹ of zero counts as 15. The modes are the whole cell's, at the lower cutoff. Structures and charges are r²SCAN's. A way that was still unjoined after a few rounds of NEBs was dropped, unless those put it under every joined hop, in which case more were run. In, Ga and Zn count as bonded to O, F or N within 2.65, 2.35 and 2.5 Å, and to Cl within 0.35 more. Two anions are bonded within 2.1 Å, or 2.3 with Cl. A metal's count of O leaves out an added O₂. Its bond to O is broken or made if it passes that length by 0.15 Å on both sides.", "film's_making": "The film is modelled by 8 cubic, periodic and stoichiometric cells of 180 atoms, with no surface and no hydrogen of their own. A learned potential cooled each from a melt, at 10 K/ps from 1,900 to 700 K, at no pressure. r²SCAN relaxed the cells to zero pressure, though a cube keeps a shear stress of about 1 GPa, and aged them: it put a vacancy (neutral, and +2) or a proton at each O, or a hydride beside each metal atom, relaxed, undid that and relaxed again, and kept any form that was over 0.04 eV lower with no O–O or metal–metal bond. A wider search can still find lower ones. A sputtered or ALD film isn't made so, and its structure may differ.", "known_errors": "At 14 sites of seven such defects in two compositions, r²SCAN's search was repeated with about twice the starts and paths. Two, of F and Cl in an O's place, found lower starts and hadn't ended. Of the others' 14 lowest barriers, eight stayed within 0.05 eV, and six fell, by 3 to 23%, so a lower hop is often missed. Converged again in cells four times as large, in r²SCAN at the lower cutoff, 13 barriers moved by 0.06 eV (root mean square; 4% of their mean), and one of them by about 20%. Another, which moves 26 atoms, didn't converge there. At the same structures, 94 r²SCAN barriers, none of them O₂'s, differed in VASP by 0.05 eV (root mean square; 4% of their mean), and the oxide ion's by 9%. Against the RPA at the same structures, 131 barriers of F, Cl, N₂ and the oxide ion differed by 8% in r²SCAN, 4% in HSE06, 5% in DD-PBE0 and 14% in HISS (root mean squares, over their mean of 1.3 eV). These defects' prefactors weren't tested, and nor was the harmonic approximation.", "lab_check": "We know of no measured barrier or rate that is surely this defect's, so these values are unchecked.", "cell": {"atoms": "In54 Ga18 O108", "side_Å": 13.36, "film's_density_g/cm³": 6.51}, "site": "cell 2, site 76 (InGa2), an O that was chosen at random, apart from its cell's others", "charges": [{"charge": "+1", "start": {"it_is": "a chloride ion", "its_anions": [{"atom": "Cl", "its_metals_(and_how_many_O_each_has)": "Ga at 2.23 Å (3 O), In at 2.46 Å (5 O), Ga at 2.56 Å (4 O)", "Bader_charge_e": -0.62}]}, "search": "18 relaxations at neighbouring places, 13 NEBs and 11 saddles, some of which may be the same", "hops": [{"hop": "Cl moves to another place", "its_move_Å": 3.04, "its_metals": {"kept": "none", "lost": "InGa2", "gained": "In2"}, "from_its_site_at_the_start_and_the_end_Å": [0.2, 3.2], "an_O_ends_within_1_Å_of_where_it_was": false, "saddles_on_the_way": 2, "at_the_highest": "a rearrangement on the way", "film's_change": {"furthest_move": "Cl by 3.04 Å", "move_over_0.5_Å": "1 Cl, 4 O and 2 Ga", "bonds_broken": "1 In–O and 1 Ga–O", "bonds_made": "1 In–O and 1 Ga–O"}, "saddle": {"its_unstable_mode_moves_most": "O", "its_anions": [{"atom": "Cl", "its_metals_(and_how_many_O_each_has)": "Ga at 2.35 Å (3 O), In at 2.93 Å (5 O), In at 2.98 Å (5 O)", "Bader_charge_e": -0.68}], "moving_O's_metals": "Ga at 1.76 Å (4 O), Ga at 1.80 Å (4 O)", "atoms_within_3.5_Å_of_the_moving_O_xyz": "O 0.00 0.00 0.00; Ga -1.05 0.74 -1.20; Ga 0.33 -0.94 1.50; O 2.18 -0.79 1.44; Ga -0.40 1.75 2.07; O -0.21 0.12 2.89; O -0.25 2.15 -2.08; Cl -2.51 1.00 1.35; Ga 2.14 -1.67 -1.55; O -1.51 -0.12 -2.78; O 0.82 -2.90 -1.12; O 1.01 2.67 1.50; O 0.32 -2.79 1.76; O -2.81 -1.61 -1.02; O 2.98 -0.05 -1.72", "imaginary_wavenumber_cm⁻¹": 106}, "end": {"it_is": "a chloride ion", "its_anions": [{"atom": "Cl", "its_metals_(and_how_many_O_each_has)": "In at 2.63 Å (5 O), In at 2.73 Å (5 O)", "Bader_charge_e": -0.7}]}, "end_over_the_start_eV": {"r²SCAN": 0.47, "HSE06": 0.66, "DD-PBE0": 0.66, "HISS": 0.94, "HSE06, relaxed": 0.7}, "barrier_eV": {"r²SCAN": 0.69, "HSE06": 0.84, "DD-PBE0": 0.85, "HISS": 1.07, "HSE06, relaxed": 0.88}, "barrier's_range_across_methods": {"eV": 0.38, "percent_of_their_mean": 44}, "zero-point_change_eV": -0.05, "rates": {"100 °C": {"prefactor_THz": 17.0, "log10_of_the_rate_per_second": {"r²SCAN": 3.9, "HSE06": 1.9, "DD-PBE0": 1.8, "HISS": -1.3, "HSE06, relaxed": 1.3}, "range_in_decades": 5.1}, "250 °C": {"prefactor_THz": 14.0, "log10_of_the_rate_per_second": {"r²SCAN": 6.5, "HSE06": 5.1, "DD-PBE0": 5.0, "HISS": 2.8, "HSE06, relaxed": 4.7}, "range_in_decades": 3.7}, "400 °C": {"prefactor_THz": 14.0, "log10_of_the_rate_per_second": {"r²SCAN": 7.9, "HSE06": 6.8, "DD-PBE0": 6.8, "HISS": 5.1, "HSE06, relaxed": 6.5}, "range_in_decades": 2.8}}}], "notes": ["r²SCAN's search also met a minimum 1.17 eV under the start, with the defect 2.6 Å away and 7 of the atoms moved by over 0.5 Å."]}], "note_on_the_runs": "A run of rough relaxations has up to four, with the time of all and the steps of the longest.", "run_times": ["rough r²SCAN relaxations of a search, in our DFT code, 5 runs (180 atoms): 596 to 3,200 s each on 4 vCPUs (AMD EPYC, Intel Xeon).", "rough r²SCAN bands, with their saddles and descents, in our DFT code, 13 runs (180 atoms): 614 to 5,660 s each on 4 vCPUs (AMD EPYC, Intel Xeon).", "r²SCAN saddle search and single point, in our DFT code (180 atoms): 657 s on 8 vCPUs (Intel Xeon).", "single points in HSE06, DD-PBE0, HISS, with the search for lower states, in our DFT code, 2 runs (180 atoms): 41 to 51 s each on one H100.", "HSE06 saddle search and single point, in our DFT code (180 atoms): 37 s on one H100.", "r²SCAN relaxation and single point, in our DFT code (180 atoms): 187 s on 8 vCPUs (AMD EPYC).", "HSE06 relaxation and single point, in our DFT code (180 atoms): 34 s on one H100.", "the whole cell's rough r²SCAN force constants, by finite differences, in our DFT code, 2 runs (180 atoms): 220 to 240 s each on one H100."]}